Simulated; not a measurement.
{"formula": "FeCo2Pt6", "space_group": "Fmmm", "property": "Bader charges", "method": {"name": "r²SCAN, with Bader's analysis of the density", "program": "our DFT code", "known_error": "In our tests on over 100 crystals, our DFT code's and VASP's mean charges of an element differed by 0.01 e in the median, and by about 0.3 e at most, in perchlorates, where our DFT code's match a calculation with all the electrons."}, "notes": ["A Bader charge is not an oxidation state: in a salt it's usually smaller, and in an alloy it also counts how the atoms share the space.", "Our own script averages the atoms' charges, and gives any maximum of the density on a bond between two like atoms of a non-metal or metalloid to those atoms.", "Electrons between the atoms, as in an electride, count as an atom's unless the density has a maximum there.", "The values leave out spin–orbit coupling.", "The remaining notes are on the crystal's structure and ground state.", "r²SCAN can give a metal moments that are too large, or that the real one lacks, and can choose the wrong order."], "structure": {"cell": {"a": 3.854, "b": 11.452, "c": 11.562}, "sites": [["Fe", "4a", 0, 0, 0], ["Co", "8i", 0, 0, 0.334], ["Pt", "8h", 0, 0.3421, 0], ["Pt", "16m", 0, 0.1577, 0.167]], "relaxed_in": "r²SCAN", "starting_structure": "a guess, made by putting other elements into another crystal's structure, and relaxing or resizing it with learned potentials"}, "values": {"mean_charges_e": {"Fe": 0.94, "Co": 0.62, "Pt": -0.36}, "mean_basin_volumes_Å3": {"Fe": 9.4, "Co": 9.9, "Pt": 16.4}}, "ground_state": {"method": "r²SCAN", "program": "our DFT code", "energy_above_hull_meV_per_atom": 0, "magnetic_order": "ferromagnetic"}, "run_times": {"this_property": ["Our DFT code, r²SCAN single point with Bader charges (9 atoms, 1,296 k-points, spin-polarised): 80 s on 16 vCPUs (AMD EPYC)."]}}